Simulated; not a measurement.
{"reaction": "Rh(EtCp)(CO)2 + CH3SH → Rh(CH3S)(CO)2 + EtCpH", "what": "Protolysis in the gas: the CH3S of CH3SH takes the place of EtCp on Rh, and that leaves with its H.", "abbreviations": {"EtCpH": "1-ethylcyclopentadiene, C7H10", "EtCp": "ethylcyclopentadienyl, C7H9"}, "about": "One reaction of two uncharged molecules in the gas. The first is a precursor for atomic layer or chemical vapour deposition, a fragment of one or the product of its earlier exchanges, and the other a co-reactant, etchant, by-product or radical that it may meet. Such reactions run where doses overlap, and are only analogues of those on a surface. The reaction was listed by rule, so the same pair may react faster in another way, and its molecules may never have been made. Each is taken as a monomer, though some, such as BH3 and many of Al's, dimerise. Formulas show which atoms are joined, and no multiple bonds.", "method": {"program": "PySCF 2.15.1, in Gaussian basis sets with density fitting. Elements beyond Kr have scalar-relativistic core potentials, and lighter ones no relativity.", "search": "The learned potential OrbMol-v2 searched each molecule's shapes, conformers and spins. It sought the path from random guesses with the bonds half made, and by drawing the free molecules together, and followed each saddle down on both sides. Isomers of one complex are taken to interconvert freely.", "structures": "The lowest few forms of each molecule and the lowest path's saddles were relaxed in ωB97X-D3(BJ), in def2-TZVP with def2-SVP on C and H. So were that path's intermediates, and the reactants' complex and the deepest one where the potential binds them by over 34 kJ/mol, in one whole spin. That functional also gave the harmonic vibrations (by finite differences), the dipoles, the Mayer bond orders and the Hirshfeld charges, whose free atoms are spherical, spin-restricted Hartree–Fock ones.", "energies": "Single points on those structures in def2-TZVPD, with no counterpoise correction. ωB97M-V is the main method, and each molecule has the spin that is lowest in it. Open shells are unrestricted, and so is a singlet saddle, pair's complex or molecule with a partly filled d shell, where ωB97X-D3(BJ) finds that lower. Those states were tested for stability only in that functional, from which the others start. The d⁰ molecules of Cr, Ru and Os were tested too, unless a doubt says otherwise, but are taken as open shells only where all four functionals prefer that by 8 kJ/mol or more, since exact exchange favours it. Other singlet molecules are restricted and untested. r²SCAN has no exact exchange, and usually puts barriers too low. Spin–orbit coupling is left out, but for the levels of free O, OH and halogen atoms, which are from separate first-order PBE0 runs in our DFT code.", "thermal_terms": "Ideal gases at 1 bar, of rigid rotors with unscaled harmonic vibrations, each in one conformer. The entropy of modes under about 100 cm⁻¹ is damped by Grimme's formula. All the methods share these terms.", "rates": "Transition-state theory from the free reactants over each saddle, with Eckart's tunnelling. That is in series with their meeting, as hard spheres 5 Å across, and with the products' parting, by detailed balance with such a meeting (or for a single product, with its falling apart at kT/h). They're forward rates, in the limit of high pressure, with any complex in a steady state. An error of 10 kJ/mol changes one eightfold at 300 °C. The shared entropies' error can be tenfold too, and isn't in the spread."}, "known_errors": ["Against measurements on small molecules, ωB97M-V missed three of our five marks. Its reaction enthalpies are off by 7 kJ/mol on average (8%) in 27 cases with no transition metal, which passed, and by 20 (24%) in 14 with one, which missed. Its 16 rates of abstraction are off threefold on average, which passed. Its 12 other rates are off twentyfold, and their changes between like cases by 106%, which missed. The worst are its only two of transition metals: Ti(NMe2)4 with NH3 is ten million times too slow, for no known reason, and Fe(CO)4 with H2, which changes spin, 20,000 times too fast. Its 20 activation energies are off by 7 kJ/mol (42%), which missed. In that order CCSD(T), which lacks that Ti case, is off by 6%, 16%, elevenfold, eightfold and 21%. Four more cases have no calculated rate. Nearly all the rates are of silanes and germanes, and none is of Mo, W, Ru, Rh or Ir, nor of an exchange between centres, a silylation, an addition to an oxo or a transfer of O.", "In 47 random cases with a rate, most of them small, a separate search from other random starts gave one over ten times higher in 1 (2%), by 300,000 times, and over ten times lower in 2.", "DFT refines only the potential's lowest saddle for a stage, unless that fails. "], "molecules": {"Rh(EtCp)(CO)2": {"spin": "singlet", "reacting_bonds": ["Rh–C 2.22 Å, order 0.40; summed over that group's 5 donor atoms, 1.67"], "charges_e": ["Rh +0.21"], "dipole_D": 2.66, "symmetry_number": 1}, "CH3SH": {"spin": "singlet", "reacting_bonds": ["H–S 1.34 Å, order 0.98"], "dipole_D": 1.59, "symmetry_number": 1}, "Rh(CH3S)(CO)2": {"spin": "singlet", "reacting_bonds": ["Rh–S 2.26 Å, order 0.79"], "charges_e": ["Rh +0.16"], "dipole_D": 2.48, "symmetry_number": 1}, "EtCpH": {"spin": "singlet", "reacting_bonds": ["H–C 1.11 Å, order 0.92"], "dipole_D": 0.76, "symmetry_number": 1}}, "reaction_enthalpy_at_298_K_kJ_mol": {"ωB97M-V": 104.9, "PW6B95-D3(BJ)": 103.2, "PBE0-D3(BJ)": 100.8, "r²SCAN-D4": 101.5, "range": "4.1 kJ/mol, 4% of their mean size", "signs": "agree"}, "of_which_zero_point_kJ_mol": 3.1, "reaction_entropy_at_298_K_J_mol_K": 9.7, "ωB97M-V_reaction_free_energy_at_1_bar_kJ_mol": {"100 °C": 101.1, "200 °C": 99.9, "300 °C": 98.7, "400 °C": 97.6}, "paths": [{"whole_spin": "singlet", "tries": 208, "path": "The lowest found. A lower one may exist.", "stages": [{"saddle_between": "the reactants' complex and the products' complex, by descents in DFT", "imaginary_mode_cm-1": "1035i", "enthalpy_over_the_free_reactants_at_298_K_kJ_mol": {"ωB97M-V": 76.5, "PW6B95-D3(BJ)": 69.7, "PBE0-D3(BJ)": 47.3, "r²SCAN-D4": 43.0, "range": "33.5 kJ/mol, 57% of their mean size", "signs": "agree"}, "of_which_zero_point_kJ_mol": -4.8, "entropy_at_298_K_J_mol_K": -177.1, "parting": ["Rh–C 2.33 Å, order 0.35; summed over that group's 5 donor atoms, 0.61", "H–S 1.66 Å, order 0.46"], "forming": ["Rh–S 2.34 Å, order 0.68", "H–C 1.36 Å, order 0.45"], "charge_on_the_first_reactants_atoms_e": -0.01, "structure_Å": "Rh 0.00 0.00 0.00; C 3.33 -3.73 -1.25; H 2.86 -3.06 -1.98; H 3.62 -4.65 -1.78; H 4.26 -3.24 -0.91; C 2.40 -4.04 -0.09; H 2.89 -4.75 0.60; H 1.50 -4.57 -0.45; C 1.97 -2.83 0.70; C 2.33 -1.52 0.51; H 3.03 -1.14 -0.24; C 1.65 -0.69 1.50; H 2.01 0.28 1.86; C 0.87 -1.55 2.31; H 0.29 -1.25 3.18; C 0.97 -2.87 1.77; H 0.69 -3.77 2.32; C -1.23 0.62 -1.22; O -1.99 1.01 -1.99; C 0.89 1.65 0.09; O 1.44 2.66 0.13; C -0.65 -2.69 -1.74; H 0.44 -2.69 -1.83; H -1.04 -3.71 -1.84; H -1.08 -2.08 -2.55; S -1.16 -2.03 -0.14; H -0.08 -2.72 0.91"}], "lowest_complexes_found": [{"what": "the products' complex", "enthalpy_over_the_free_reactants_at_298_K_kJ_mol": {"ωB97M-V": 12.7, "PW6B95-D3(BJ)": 15.1, "PBE0-D3(BJ)": 5.2, "r²SCAN-D4": -0.7, "range": "15.8 kJ/mol, 188% of their mean size", "signs": "too near zero to tell"}, "entropy_at_298_K_J_mol_K": -166.1, "parting": ["Rh–C 2.33 Å, order 0.35; summed over that group's 5 donor atoms, 0.72", "H–S 4.93 Å, order 0.00"], "forming": ["Rh–S 2.31 Å, order 0.82", "H–C 1.10 Å, order 0.92"], "charge_on_the_first_reactants_atoms_e": 0.2}]}], "rates": {"°C": [100, 200, 300, 400], "log10_rate_constant_cm3_per_molecule_and_s": {"ωB97M-V": [-26.4, -24.0, -22.4, -21.3], "PW6B95-D3(BJ)": [-25.5, -23.3, -21.8, -20.7], "PBE0-D3(BJ)": [-23.2, -20.9, -19.8, -19.0], "r²SCAN-D4": [-23.2, -20.6, -19.4, -18.7], "range": [3.2, 3.4, 3.0, 2.6]}, "ωB97M-V_log10_chance_per_collision": [-17.0, -14.6, -13.1, -11.9], "ωB97M-V_limited_at_300_°C_by": "a saddle", "ωB97M-V_tunnelling_factor_at_the_highest_saddle": [1.0, 1.0, 1.0, 1.0]}, "doubts": ["Some of these results are doubtful; see the notes after them."], "notes_on_the_results": {"doubts": ["On the potential the singlet saddle's descent towards the reactants stops in a strained form, about 57 kJ/mol over them. The way between the two wasn't sought, so the barrier may be higher."]}, "run_times": ["search over shapes, conformers and spins, with the learned potential OrbMol-v2, 4 runs (6 to 21 atoms): 18 to 160 s each on 4 vCPUs (AMD EPYC, Intel Xeon).", "ωB97X-D3(BJ) relaxations and vibrations, and single points in four functionals, in PySCF, 2 runs (10 to 21 atoms): 1,157 to 4,668 s each on 8 vCPUs (AMD EPYC).", "ωB97X-D3(BJ) relaxations and vibrations, and single points in four functionals, in PySCF, 2 runs (6 to 17 atoms): 39 to 633 s each on 4 vCPUs (AMD EPYC).", "search for a reaction's path, with the learned potential OrbMol-v2, 2 runs (27 atoms): 1,050 to 1,058 s each on 16 vCPUs (Intel Xeon).", "ωB97X-D3(BJ) saddle search and vibrations, and single points in four functionals, in PySCF (27 atoms): 12,771 s on 16 vCPUs (AMD EPYC).", "ωB97X-D3(BJ) relaxation of a complex, its vibrations, and single points in four functionals, in PySCF (27 atoms): 4,352 s on 16 vCPUs (Intel Xeon)."]}